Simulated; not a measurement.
{"series": "Competing phases: rock-salt MO with 8 Zn for M in 16 formula units, with its cations in a quasi-random order, stress-free", "what_changes": "M", "about": "These values are gathered from the members' own records, and the series may have further members that aren't given here. A pair of members is compared in the methods that have both. The methods disagree on it if two put it in opposite orders, each by more than any stated margin, and it's otherwise too close to tell if one is within that margin. Signs are counted likewise. A percentage is null where the mean size is within the margin. Agreement between methods doesn't show that they're right.", "quantities": [{"quantity": "the wurtzite phase's energy over the rock-salt one's, in meV per formula unit", "methods_and_checks": ["DFT in VASP at 0 K, in small ordered cells, from structures that the learned potential PET-MAD proposed. Each functional has its own relaxations, but for HSE06, which is on the r²SCAN+rVV10 structures. Of the checks against measurements that bear on such cells, r²SCAN+rVV10 passed 1 and missed none, as the members' records say. A doped cell is one arrangement in one shape of cell, either of which can decide the sign of a change."], "members": [{"member": "Ca", "note": "As the cell repeats, its added Zn atoms form an endless network of sites under 4 Å apart.", "r²SCAN+rVV10": 73.1, "PBEsol": 15.1, "LDA": 44.5, "HSE06": -22.9}, {"member": "Mg", "note": "As the cell repeats, its added Zn atoms form an endless network of sites under 4 Å apart.", "r²SCAN+rVV10": 58.4, "PBEsol": 5.6, "LDA": 37.7, "HSE06": -41.0}], "agreement": {"margin": 1.5, "all methods": {"on_each_member's_sign": {"agree": 0, "disagree": 2}, "on_each_pair's_order": {"agree": 1, "disagree": 0}}, "PBEsol against r²SCAN+rVV10": {"on_each_member's_sign": {"agree": 2, "disagree": 0}, "on_each_pair's_order": {"agree": 1, "disagree": 0}, "mean_difference": -55.4, "mean_absolute_difference_as_percent_of_the_mean_size": 84.3, "mean_absolute_difference_in_changes_between_members_as_percent_of_their_mean_size": 35.4}, "LDA against r²SCAN+rVV10": {"on_each_member's_sign": {"agree": 2, "disagree": 0}, "on_each_pair's_order": {"agree": 1, "disagree": 0}, "mean_difference": -24.6, "mean_absolute_difference_as_percent_of_the_mean_size": 37.5, "mean_absolute_difference_in_changes_between_members_as_percent_of_their_mean_size": 53.7}, "HSE06 against r²SCAN+rVV10": {"on_each_member's_sign": {"agree": 0, "disagree": 2}, "on_each_pair's_order": {"agree": 1, "disagree": 0}, "mean_difference": -97.7, "mean_absolute_difference_as_percent_of_the_mean_size": 148.6, "mean_absolute_difference_in_changes_between_members_as_percent_of_their_mean_size": 23.1}}}, {"quantity": "its energy over the compounds into which it could split, in meV per formula unit", "methods_and_checks": ["DFT in VASP at 0 K, in small ordered cells, from structures that the learned potential PET-MAD proposed. Each functional has its own relaxations, but for HSE06, which is on the r²SCAN+rVV10 structures. For such cells it has no check against measurements. A doped cell is one arrangement in one shape of cell, either of which can decide the sign of a change."], "members": [{"member": "Ca", "note": "As the cell repeats, its added Zn atoms form an endless network of sites under 4 Å apart.", "r²SCAN+rVV10": 189.1, "PBEsol": 191.7, "LDA": 197.2, "HSE06": 233.2}, {"member": "Mg", "note": "As the cell repeats, its added Zn atoms form an endless network of sites under 4 Å apart.", "r²SCAN+rVV10": 71.2, "PBEsol": 101.4, "LDA": 97.1, "HSE06": 127.8}], "agreement": {"margin": 1.5, "all methods": {"on_each_member's_sign": {"agree": 2, "disagree": 0}, "on_each_pair's_order": {"agree": 1, "disagree": 0}}, "PBEsol against r²SCAN+rVV10": {"on_each_member's_sign": {"agree": 2, "disagree": 0}, "on_each_pair's_order": {"agree": 1, "disagree": 0}, "mean_difference": 16.4, "mean_absolute_difference_as_percent_of_the_mean_size": 12.6, "mean_absolute_difference_in_changes_between_members_as_percent_of_their_mean_size": 23.4}, "LDA against r²SCAN+rVV10": {"on_each_member's_sign": {"agree": 2, "disagree": 0}, "on_each_pair's_order": {"agree": 1, "disagree": 0}, "mean_difference": 17.0, "mean_absolute_difference_as_percent_of_the_mean_size": 13.1, "mean_absolute_difference_in_changes_between_members_as_percent_of_their_mean_size": 15.1}, "HSE06 against r²SCAN+rVV10": {"on_each_member's_sign": {"agree": 2, "disagree": 0}, "on_each_pair's_order": {"agree": 1, "disagree": 0}, "mean_difference": 50.3, "mean_absolute_difference_as_percent_of_the_mean_size": 38.7, "mean_absolute_difference_in_changes_between_members_as_percent_of_their_mean_size": 10.6}}}]}